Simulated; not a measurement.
{"step": "SiH3OC(CH3)(CHC(CH3)(O))* → SiH2OC(CH3)(CHC(CH3)(O))* + H*", "face": "NiSi(111)", "method": "r²SCAN+rVV10 single points in two plane-wave PAW programs, our DFT code and VASP 6.6.1 (at 600 eV, mostly on its GW or hard potentials, with real-space projectors and from a rough start in RPBE), on a saddle and the minima on its two sides, as rev-vdW-DF2 made them from a learned potential's path. They share the slab of 90 atoms, the k-mesh and the smearing. Both values are without spin, so that they can be compared. rev-vdW-DF2 found no moment at the saddle, though r²SCAN may have a lower, magnetic state. The minima needn't be the lowest states of the reactants and products, and a star marks what is adsorbed. This tests the programs, and says nothing of the functional's own error.", "bonded": {"before": "O to 1 Si (×2); C to 1 Si; Si to 1 Ni and 1 Si; H to 1 Ni", "top": "O to 1 Si (×2); C to 1 Si; Si to 1 Ni and 1 Si; H to 1 Ni", "after": "O to 1 Si (×2); C to 1 Si; Si to 1 Ni and 1 Si; H to 1 Ni and 1 Si"}, "top_above_the_minimum_before_it_eV": {"our DFT code": 0.165, "VASP": 0.165, "difference": "0.000 eV, 0.0% of their mean size"}, "top_above_the_minimum_after_it_eV": {"our DFT code": 0.015, "VASP": 0.015, "difference": "0.000 eV, of values near zero"}, "run_times": ["r²SCAN+rVV10 single point on a slab in our DFT code, with a search for lower electronic states, 3 runs (108 atoms): 135 to 281 s each on 16 vCPUs (AMD EPYC)."]}